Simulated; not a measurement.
{"material": "Cmcm La₃TaO₇(001) on Pnma YAlO₃(001)", "family": "junctions of semiconductors and insulators", "design": {"substrate": "YAlO3", "film": "La3TaO7", "fit": 1}, "method": "One abrupt interface between two stoichiometric slabs in vacuum, at 0 K, with the film strained to the substrate. Indices are on the axes of each space group's standard setting. Each crystal was relaxed beforehand in r²SCAN+rVV10 in VASP. The learned potential PET-MAD ranked its faces and endings, and with D3 chose the arrangement, and but for magnetic metals and some other magnets set the film's thinning and inner displacements and each slab's far face, which DFT holds as they are. r²SCAN+rVV10 in our DFT code (PAW, 480 eV, dipole correction) relaxed up to 6 Å on each side of the interface, and the same atoms of each slab alone, for up to three pairs of endings. The values are those of the pair with the highest work of separation less the cost of its two cuts, which is the potential's less what the bare slabs gain in DFT. Band edges are those of the unstrained bulk crystals in HSE06, plus any spin–orbit shift from r²SCAN in VASP, lined up by the atoms' potentials in each slab's middle, and followed to the interface along any field there.", "check_against_measurements": {"summary": "The valence offsets were compared with published measurements on 103 pairs, whatever face was measured, and the conduction offsets on 40, many of them derived from measured gaps. They were 0.91 and 0.93 eV off (root mean square). Half of the valence offsets were within 0.38 eV, but 19 missed by over 1 eV, and the worst by 3.9 eV. Sorted afterwards, those with a face that is said to be made neutral by a partly filled plane, or with a warning of a field, did no better than predicting no change, and those with a gap of over 6 eV were about 1.2 eV off. The work and the dipole are unchecked. About a fifth of the library was added after this comparison: most of its magnets, ordered alloys and semimetals, every crystal of over 24 atoms, and those with Pr, Nd or a noble gas.", "properties": {"valence offset": {"bar": "missed, with a mean error in a change of 0.92 eV, against a bar of 0.35 and 1.76 for predicting no change", "least_change_taken_as_resolved": "0.95 eV"}, "conduction offset": {"bar": "missed, with a mean error in a change of 0.70 eV, against a bar of 0.35 and 1.42 for predicting no change", "least_change_taken_as_resolved": "0.95 eV"}}}, "warnings": ["Nothing tests how far the two crystals would react in time, or whether this interface could be grown. Other faces, endings or oxygen contents can give very different values."], "caution": "Some of these results are doubtful; see the notes after them.", "substrate": {"formula": "YAlO3", "space_group": "Pnma", "lattice_lengths_A": [5.308, 7.359, 5.168], "face": "(001)", "cells_in_the_ending": 1, "outer_planes_before_relaxing": "O, O at 0.5 Å, O at 1.1 Å, Y₂Al₂ at 1.5 Å (the cut goes through a plane of O₂, and leaves it partly filled, with O)", "on_the_relaxed_bare_face": "each element's outermost atom lies at a depth of 0.0 Å for O, 0.9 Å for Y and 1.0 Å for Al", "hse06_gap_eV": 7.36, "r2scan_rvv10_gap_without_spin_orbit_coupling_eV": 6.24, "spin_orbit_coupling_included": true, "bare_ionisation_energy_eV": 8.2, "bare_electron_affinity_eV": 0.84}, "film": {"formula": "La3TaO7", "space_group": "Cmcm", "lattice_lengths_A": [11.17, 7.529, 7.749], "face": "(001)", "cells_in_the_ending": 1, "outer_planes_before_relaxing": "LaTaO₂, O₂ at 0.5 Å, La₂O₃ at 2.2 Å", "on_the_relaxed_bare_face": "each element's outermost atom lies at a depth of 0.0 Å for O, 0.5 Å for La and 0.8 Å for Ta", "note": "The lattice lengths are the unstrained crystal's, and the bare levels the strained film's.", "hse06_gap_eV": 4.93, "r2scan_rvv10_gap_without_spin_orbit_coupling_eV": 3.94, "spin_orbit_coupling_included": true, "bare_ionisation_energy_eV": 6.22, "bare_electron_affinity_eV": 1.29}, "fit": "2 cells of La₃TaO₇(001) on 2 of YAlO₃(001), with [010] along [010], in 78.1 Å² and 250 atoms; the film is strained by −2.3% and −5.0% in the plane and +3.3% along its normal", "values": {"valence_offset_eV": 0.77, "conduction_offset_eV": -1.65, "work_of_separation_J_per_m2": 2.07, "shortest_distance_across_A": 1.91, "interface_dipole_eV": -1.21, "alignment": "straddling (type I), with the lower conduction edge in La₃TaO₇ and the higher valence edge in La₃TaO₇"}, "standard_errors": {}, "definitions": {"valence_offset_eV": "The film's valence edge less the substrate's.", "conduction_offset_eV": "The film's conduction edge less the substrate's.", "work_of_separation_J_per_m2": "The energy to part the interface into two relaxed slabs, with the film still strained.", "shortest_distance_across_A": "The shortest distance between an atom of the substrate and one of the film.", "interface_dipole_eV": "How far joining raises the film's levels against the substrate's, from where a common vacuum level puts them."}, "search": ["the learned potential PET-MAD, with D3's dispersion, relaxed 48 placings of 4 pairs of endings, and has a work of separation of 2.10 J/m² for this one", "YAlO₃ ends, before relaxing and in one cell of its face, in O, O at 0.5 Å, O at 1.1 Å, Y₂Al₂ at 1.5 Å (the cut goes through a plane of O₂, and leaves it partly filled, with O)", "La₃TaO₇ ends, before relaxing and in one cell of its face, in LaTaO₂, O₂ at 0.5 Å, La₂O₃ at 2.2 Å"], "other_endings": ["in the same DFT with YAlO₃ ending in O₂, O at 0.6 Å, Y₂Al₂ at 1.1 Å, O at 1.5 Å, which ranks 0.13 J/m² behind: valence offset +0.25 eV, conduction offset −2.18 eV, dipole −1.22 eV and work of separation 1.80 J/m², with a bare ionisation energy of 7.68 eV for YAlO₃ and O–Al nearest across (its joined cell's furthest atom, of O, moved 1.40 Å; less sure, for a rearranged joined cell and a rearranged bare slab)", "in the same DFT with YAlO₃ ending in O₂, O at 0.6 Å, Y₂Al₂ at 1.1 Å, O at 1.5 Å and La₃TaO₇ ending in La₂O₃, LaTaO₂ at 1.8 Å, O₂ at 2.2 Å, which ranks 0.39 J/m² behind: valence offset +0.54 eV, conduction offset −1.89 eV, dipole −2.15 eV and work of separation 1.57 J/m², with a bare ionisation energy of 7.68 eV for YAlO₃, a bare ionisation energy of 4.99 eV for La₃TaO₇ and O–Y nearest across (its joined cell's furthest atom, of Y, moved 1.03 Å; less sure, for a field in a slab)"], "bonding": "shortest distance across 1.91 Å (O–Al, the film's atom first); contacts within 1.17 times their covalent radii and 0.7 Å of both atoms' shortest: O–Al 1.3 per nm² at 1.91 Å, Ta–O 2.6 per nm² at 2.00–2.01 Å, O–Y 9.0 per nm² at 2.22–2.65 Å, La–O 5.1 per nm² at 2.38–2.79 Å, La–Al 1.3 per nm² at 3.10 Å", "structure": {"cell_A": [[0.0, 7.359, 0.0], [-10.616, 0.0, 0.0], [0.0, 0.0, 51.2]], "symbols": "O O O Y Al Al Y O O O O O O Y Al Al Y O O O O O O Y Al Al Y O O O O O O Y Al Al Y O O O O O O Y Al Al Y O O O O O O Y Al Al Y O O O O O O Y Al Al Y O O O O O O Y Al Al Y O O O O O O Y Al Al Y O O O O O O Y Al Al Y O O O O O O Y Al Al Y O O O O O O Y Al Al Y O O O O O O Y Al Al Y O O O O O O Y Al Al Y O O O La La O O O O O La Ta O O La La O O O O O La Ta O O La La O O O O O La Ta O O La La O O O O O La Ta O O La La O O O O O La Ta O O La La O O O O O La Ta O O La La O O O O O La Ta O O La La O O O O O La Ta O O La La O O O O O La Ta O O La La O O O O O La Ta O O", "substrate_atoms": 140, "positions_from_the_learned_potential_A": [[-1.92, 0.11, 6.84], [-3.6, 3.61, 6.93], [-5.16, 5.62, 7.44], [-2.55, 1.98, 7.83], [-5.67, 7.31, 7.87], [-5.12, 3.79, 7.92], [-2.85, 5.64, 7.77], [-0.11, 1.83, 8.04], [-1.51, 3.99, 8.8], [-1.44, 6.95, 9.23], [-4.22, 3.94, 9.5], [-4.11, 7.13, 9.26], [-2.74, 1.86, 10.06], [-0.21, 5.53, 10.43], [-2.65, 7.35, 10.5], [-2.65, 3.69, 10.5], [-5.06, 1.82, 10.49], [-2.56, 5.5, 10.95], [-1.08, 3.36, 11.53], [-1.12, 0.36, 11.63], [-3.74, 3.34, 12.03], [-3.79, 0.32, 11.97], [-5.2, 5.52, 12.65], [-2.38, 1.84, 13.02], [-5.31, 0.0, 13.08], [-5.31, 3.68, 13.08], [-2.93, 5.52, 13.14], [-0.11, 1.84, 13.51], [-1.56, 4.0, 14.15], [-1.56, 7.04, 14.15], [-4.21, 4.0, 14.6], [-4.21, 7.04, 14.6], [-2.77, 1.84, 15.24], [-0.28, 5.52, 15.6], [-2.65, 0.0, 15.67], [-2.65, 3.68, 15.67], [-5.03, 1.84, 15.73], [-2.54, 5.52, 16.09], [-1.1, 3.36, 16.73], [-1.1, 0.32, 16.73], [-3.75, 3.36, 17.18], [-3.75, 0.32, 17.18], [-5.2, 5.52, 17.82], [-2.38, 1.84, 18.19], [-5.31, 0.0, 18.25], [-5.31, 3.68, 18.25], [-2.93, 5.52, 18.31], [-0.11, 1.84, 18.68], [-1.56, 4.03, 19.31], [-1.57, 7.02, 19.33], [-4.2, 3.98, 19.83], [-4.18, 7.04, 19.75], [-2.7, 1.86, 20.42], [-0.3, 5.5, 20.77], [-2.65, 7.31, 20.92], [-2.6, 3.67, 20.91], [-4.94, 1.79, 20.84], [-2.63, 5.45, 21.44], [-0.94, 3.43, 21.79], [-1.07, 0.17, 21.83], [-3.81, 3.18, 22.68], [-3.78, 0.37, 22.33], [-5.28, 5.48, 23.08], [-2.56, 1.64, 24.01], [-5.37, 7.31, 23.3], [-5.42, 3.73, 23.1], [-3.09, 5.55, 23.95], [-0.23, 1.8, 23.72], [-1.7, 3.91, 24.47], [-4.2, 0.16, 24.69], [-7.22, 0.11, 6.84], [-8.91, 3.61, 6.93], [-10.47, 5.62, 7.44], [-7.86, 1.98, 7.83], [-0.36, 7.31, 7.87], [-10.42, 3.79, 7.92], [-8.16, 5.64, 7.77], [-5.42, 1.83, 8.04], [-6.82, 3.99, 8.8], [-6.75, 6.95, 9.23], [-9.53, 3.94, 9.5], [-9.42, 7.13, 9.26], [-8.05, 1.86, 10.06], [-5.52, 5.53, 10.43], [-7.96, 7.35, 10.5], [-7.95, 3.69, 10.5], [-10.36, 1.82, 10.49], [-7.87, 5.5, 10.95], [-6.38, 3.36, 11.53], [-6.43, 0.36, 11.63], [-9.05, 3.34, 12.03], [-9.1, 0.32, 11.97], [-10.51, 5.52, 12.65], [-7.69, 1.84, 13.02], [0.0, 0.0, 13.08], [0.0, 3.68, 13.08], [-8.24, 5.52, 13.14], [-5.42, 1.84, 13.51], [-6.86, 4.0, 14.15], [-6.86, 7.04, 14.15], [-9.52, 4.0, 14.6], [-9.52, 7.04, 14.6], [-8.07, 1.84, 15.24], [-5.58, 5.52, 15.6], [-7.96, 0.0, 15.67], [-7.96, 3.68, 15.67], [-10.34, 1.84, 15.73], [-7.85, 5.52, 16.09], [-6.41, 3.36, 16.73], [-6.41, 0.32, 16.73], [-9.06, 3.36, 17.18], [-9.06, 0.32, 17.18], [-10.51, 5.52, 17.82], [-7.69, 1.84, 18.19], [0.0, 0.0, 18.25], [0.0, 3.68, 18.25], [-8.24, 5.52, 18.31], [-5.42, 1.84, 18.68], [-6.85, 4.04, 19.25], [-6.88, 7.03, 19.33], [-9.47, 4.02, 19.81], [-9.5, 7.03, 19.79], [-8.15, 1.9, 20.42], [-5.58, 5.58, 20.72], [-7.96, 0.05, 20.97], [-7.85, 3.7, 20.71], [-10.43, 1.73, 20.88], [-7.83, 5.43, 21.44], [-6.37, 3.34, 21.72], [-6.28, 0.27, 21.76], [-9.31, 3.75, 24.43], [-9.04, 0.44, 22.4], [-10.36, 5.45, 22.91], [-8.42, 1.72, 24.57], [-10.61, 7.27, 23.28], [-0.23, 3.72, 23.43], [-8.18, 5.6, 23.9], [-6.85, 0.09, 24.34], [-6.29, 3.16, 24.46], [-9.55, 7.06, 24.84], [-2.81, 1.55, 44.27], [-8.95, 1.55, 44.3], [-0.57, 0.52, 44.29], [-7.4, 7.32, 44.34], [-4.37, 7.32, 44.36], [-9.83, 6.0, 42.64], [-1.93, 6.01, 42.64], [-5.88, 0.15, 42.45], [-0.57, 0.04, 42.41], [-1.93, 1.44, 42.11], [-9.82, 1.44, 42.13], [-8.79, 5.96, 40.38], [-2.97, 5.96, 40.38], [-0.57, 7.0, 40.38], [-4.54, 0.25, 40.41], [-7.22, 0.26, 40.41], [-1.92, 1.46, 38.65], [-9.85, 1.48, 38.65], [-5.88, 0.06, 38.4], [-0.57, 0.06, 38.4], [-9.84, 6.03, 38.16], [-1.91, 6.01, 38.16], [-2.97, 1.55, 36.4], [-8.78, 1.55, 36.4], [-0.57, 0.48, 36.4], [-7.23, 7.25, 36.4], [-4.53, 7.25, 36.4], [-9.84, 6.03, 34.65], [-1.91, 6.01, 34.65], [-5.88, 0.06, 34.4], [-0.57, 0.07, 34.4], [-1.92, 1.46, 34.16], [-9.85, 1.48, 34.16], [-8.78, 5.93, 32.4], [-2.97, 5.94, 32.4], [-0.57, 7.01, 32.4], [-4.53, 0.24, 32.4], [-7.24, 0.24, 32.4], [-1.94, 1.45, 30.68], [-9.84, 1.45, 30.71], [-5.85, 0.03, 30.43], [-0.59, 0.06, 30.34], [-9.84, 6.03, 30.17], [-1.93, 5.99, 30.15], [-2.93, 1.53, 28.42], [-8.72, 1.55, 28.55], [-0.57, 0.54, 28.43], [-7.13, 7.24, 28.47], [-4.38, 7.12, 28.42], [-0.03, 5.84, 27.0], [-1.43, 6.93, 24.52], [-5.76, 0.09, 26.48], [-0.39, 0.11, 26.17], [-1.84, 1.43, 26.23], [-9.78, 1.56, 26.42], [-8.12, 5.23, 44.27], [-3.64, 5.23, 44.3], [-5.88, 4.2, 44.29], [-2.09, 3.64, 44.34], [-9.68, 3.64, 44.36], [-4.52, 2.32, 42.64], [-7.24, 2.33, 42.64], [-0.57, 3.83, 42.45], [-5.88, 3.71, 42.41], [-7.24, 5.12, 42.11], [-4.51, 5.12, 42.13], [-3.48, 2.28, 40.38], [-8.28, 2.28, 40.38], [-5.87, 3.32, 40.38], [-9.85, 3.93, 40.41], [-1.92, 3.94, 40.41], [-7.23, 5.14, 38.65], [-4.54, 5.16, 38.65], [-0.57, 3.74, 38.4], [-5.88, 3.74, 38.4], [-4.53, 2.35, 38.16], [-7.22, 2.33, 38.16], [-8.28, 5.23, 36.4], [-3.47, 5.23, 36.4], [-5.88, 4.16, 36.4], [-1.92, 3.57, 36.4], [-9.84, 3.57, 36.4], [-4.53, 2.35, 34.65], [-7.22, 2.33, 34.65], [-0.57, 3.74, 34.4], [-5.88, 3.75, 34.4], [-7.23, 5.14, 34.16], [-4.54, 5.16, 34.16], [-3.48, 2.26, 32.4], [-8.28, 2.26, 32.4], [-5.87, 3.33, 32.4], [-9.84, 3.92, 32.4], [-1.93, 3.92, 32.4], [-7.27, 5.12, 30.62], [-4.57, 5.14, 30.64], [-0.56, 3.77, 30.42], [-5.93, 3.74, 30.38], [-4.5, 2.42, 30.11], [-7.17, 2.25, 30.24], [-8.35, 5.33, 28.32], [-3.57, 5.05, 28.44], [-6.01, 4.16, 28.39], [-1.85, 3.6, 28.37], [-9.71, 3.56, 28.55], [-4.6, 2.35, 26.87], [-7.24, 2.19, 26.59], [-0.47, 3.56, 26.51], [-5.92, 3.65, 26.35], [-7.21, 5.18, 26.15], [-4.42, 4.9, 25.96]], "relaxed_positions_A": [[-1.92, 0.11, 6.84], [-3.6, 3.61, 6.93], [-5.16, 5.62, 7.44], [-2.55, 1.98, 7.83], [-5.67, 7.31, 7.87], [-5.12, 3.79, 7.92], [-2.85, 5.64, 7.77], [-0.11, 1.83, 8.04], [-1.51, 3.99, 8.8], [-1.44, 6.95, 9.23], [-4.22, 3.94, 9.5], [-4.11, 7.13, 9.26], [-2.74, 1.86, 10.06], [-0.21, 5.53, 10.43], [-2.65, 7.35, 10.5], [-2.65, 3.69, 10.5], [-5.06, 1.82, 10.49], [-2.56, 5.5, 10.95], [-1.08, 3.36, 11.53], [-1.12, 0.36, 11.63], [-3.74, 3.34, 12.03], [-3.79, 0.32, 11.97], [-5.2, 5.52, 12.65], [-2.38, 1.84, 13.02], [-5.31, 0.0, 13.08], [-5.31, 3.68, 13.08], [-2.93, 5.52, 13.14], [-0.11, 1.84, 13.51], [-1.56, 4.0, 14.15], [-1.56, 7.04, 14.15], [-4.21, 4.0, 14.6], [-4.21, 7.04, 14.6], [-2.77, 1.84, 15.24], [-0.28, 5.52, 15.6], [-2.65, 0.0, 15.67], [-2.65, 3.68, 15.67], [-5.03, 1.84, 15.73], [-2.54, 5.52, 16.09], [-1.1, 3.36, 16.73], [-1.1, 0.32, 16.73], [-3.75, 3.36, 17.18], [-3.75, 0.32, 17.18], [-5.2, 5.52, 17.82], [-2.38, 1.84, 18.19], [-5.31, 0.0, 18.25], [-5.31, 3.68, 18.25], [-2.93, 5.52, 18.31], [-0.11, 1.84, 18.68], [-1.56, 4.02, 19.31], [-1.57, 7.02, 19.32], [-4.2, 3.98, 19.82], [-4.18, 7.04, 19.75], [-2.69, 1.85, 20.42], [-0.29, 5.5, 20.78], [-2.65, 7.32, 20.92], [-2.6, 3.67, 20.91], [-4.94, 1.79, 20.84], [-2.63, 5.45, 21.44], [-0.93, 3.43, 21.79], [-1.06, 0.16, 21.83], [-3.8, 3.18, 22.64], [-3.78, 0.37, 22.33], [-5.27, 5.48, 23.08], [-2.58, 1.65, 24.04], [-5.37, 7.3, 23.31], [-5.41, 3.73, 23.1], [-3.05, 5.57, 23.88], [-0.25, 1.8, 23.74], [-1.72, 3.91, 24.48], [-4.19, 0.15, 24.69], [-7.22, 0.11, 6.84], [-8.91, 3.61, 6.93], [-10.47, 5.62, 7.44], [-7.86, 1.98, 7.83], [-0.36, 7.31, 7.87], [-10.42, 3.79, 7.92], [-8.16, 5.64, 7.77], [-5.42, 1.83, 8.04], [-6.82, 3.99, 8.8], [-6.75, 6.95, 9.23], [-9.53, 3.94, 9.5], [-9.42, 7.13, 9.26], [-8.05, 1.86, 10.06], [-5.52, 5.53, 10.43], [-7.96, 7.35, 10.5], [-7.95, 3.69, 10.5], [-10.36, 1.82, 10.49], [-7.87, 5.5, 10.95], [-6.38, 3.36, 11.53], [-6.43, 0.36, 11.63], [-9.05, 3.34, 12.03], [-9.1, 0.32, 11.97], [-10.51, 5.52, 12.65], [-7.69, 1.84, 13.02], [0.0, 0.0, 13.08], [0.0, 3.68, 13.08], [-8.24, 5.52, 13.14], [-5.42, 1.84, 13.51], [-6.86, 4.0, 14.15], [-6.86, 7.04, 14.15], [-9.52, 4.0, 14.6], [-9.52, 7.04, 14.6], [-8.07, 1.84, 15.24], [-5.58, 5.52, 15.6], [-7.96, 0.0, 15.67], [-7.96, 3.68, 15.67], [-10.34, 1.84, 15.73], [-7.85, 5.52, 16.09], [-6.41, 3.36, 16.73], [-6.41, 0.32, 16.73], [-9.06, 3.36, 17.18], [-9.06, 0.32, 17.18], [-10.51, 5.52, 17.82], [-7.69, 1.84, 18.19], [0.0, 0.0, 18.25], [0.0, 3.68, 18.25], [-8.24, 5.52, 18.31], [-5.42, 1.84, 18.68], [-6.85, 4.04, 19.24], [-6.88, 7.03, 19.33], [-9.47, 4.02, 19.8], [-9.5, 7.03, 19.79], [-8.15, 1.9, 20.43], [-5.59, 5.58, 20.73], [-7.96, 0.04, 20.97], [-7.84, 3.7, 20.7], [-10.43, 1.72, 20.88], [-7.84, 5.44, 21.43], [-6.36, 3.35, 21.72], [-6.28, 0.26, 21.77], [-9.3, 3.73, 24.4], [-9.05, 0.44, 22.4], [-10.38, 5.46, 22.92], [-8.4, 1.72, 24.59], [-10.62, 7.28, 23.29], [-0.25, 3.71, 23.44], [-8.19, 5.6, 23.91], [-6.85, 0.09, 24.33], [-6.25, 3.15, 24.47], [-9.56, 7.06, 24.85], [-2.81, 1.54, 44.31], [-8.96, 1.55, 44.33], [-0.58, 0.52, 44.33], [-7.4, 7.31, 44.38], [-4.38, 7.31, 44.39], [-9.83, 5.99, 42.67], [-1.94, 6.0, 42.68], [-5.89, 0.15, 42.48], [-0.57, 0.03, 42.44], [-1.94, 1.44, 42.14], [-9.82, 1.43, 42.16], [-8.79, 5.95, 40.41], [-2.98, 5.95, 40.41], [-0.57, 6.99, 40.41], [-4.54, 0.25, 40.45], [-7.23, 0.25, 40.45], [-1.92, 1.45, 38.68], [-9.85, 1.47, 38.68], [-5.89, 0.06, 38.44], [-0.58, 0.06, 38.43], [-9.85, 6.02, 38.19], [-1.91, 6.0, 38.19], [-2.98, 1.54, 36.44], [-8.79, 1.54, 36.43], [-0.58, 0.47, 36.44], [-7.24, 7.24, 36.44], [-4.54, 7.24, 36.43], [-9.85, 6.02, 34.68], [-1.91, 6.01, 34.68], [-5.89, 0.06, 34.44], [-0.58, 0.06, 34.43], [-1.92, 1.46, 34.19], [-9.85, 1.47, 34.19], [-8.79, 5.93, 32.43], [-2.98, 5.93, 32.43], [-0.57, 7.01, 32.44], [-4.54, 0.23, 32.43], [-7.24, 0.23, 32.44], [-1.94, 1.44, 30.69], [-9.84, 1.45, 30.72], [-5.86, 0.01, 30.46], [-0.59, 0.06, 30.37], [-9.84, 6.02, 30.19], [-1.94, 5.99, 30.17], [-2.93, 1.52, 28.43], [-8.71, 1.55, 28.57], [-0.56, 0.55, 28.45], [-7.16, 7.24, 28.47], [-4.4, 7.13, 28.45], [-0.1, 5.83, 26.99], [-1.43, 6.95, 24.52], [-5.76, 0.05, 26.48], [-0.39, 0.12, 26.18], [-1.85, 1.42, 26.24], [-9.77, 1.56, 26.43], [-8.12, 5.22, 44.31], [-3.65, 5.23, 44.33], [-5.88, 4.19, 44.33], [-2.1, 3.63, 44.38], [-9.68, 3.63, 44.39], [-4.52, 2.31, 42.67], [-7.25, 2.32, 42.68], [-0.58, 3.83, 42.48], [-5.88, 3.71, 42.44], [-7.24, 5.11, 42.14], [-4.51, 5.11, 42.16], [-3.48, 2.27, 40.41], [-8.29, 2.27, 40.41], [-5.88, 3.31, 40.41], [-9.85, 3.93, 40.45], [-1.92, 3.93, 40.45], [-7.23, 5.13, 38.68], [-4.55, 5.15, 38.68], [-0.58, 3.73, 38.44], [-5.88, 3.74, 38.43], [-4.54, 2.34, 38.19], [-7.22, 2.32, 38.19], [-8.29, 5.22, 36.44], [-3.48, 5.22, 36.43], [-5.88, 4.15, 36.44], [-1.93, 3.56, 36.44], [-9.84, 3.56, 36.43], [-4.54, 2.34, 34.68], [-7.22, 2.33, 34.68], [-0.58, 3.74, 34.44], [-5.88, 3.74, 34.43], [-7.23, 5.14, 34.19], [-4.55, 5.15, 34.19], [-3.48, 2.25, 32.43], [-8.29, 2.25, 32.43], [-5.88, 3.33, 32.44], [-9.85, 3.91, 32.43], [-1.93, 3.91, 32.44], [-7.28, 5.12, 30.63], [-4.58, 5.16, 30.67], [-0.57, 3.76, 30.45], [-5.93, 3.73, 30.43], [-4.48, 2.45, 30.12], [-7.16, 2.24, 30.27], [-8.33, 5.3, 28.35], [-3.59, 5.05, 28.48], [-6.01, 4.14, 28.42], [-1.87, 3.59, 28.38], [-9.74, 3.56, 28.54], [-4.58, 2.33, 26.83], [-7.25, 2.17, 26.6], [-0.48, 3.55, 26.53], [-5.92, 3.63, 26.38], [-7.24, 5.17, 26.15], [-4.45, 4.95, 26.06]], "largest_force_eV_per_A": 0.032}, "notes_on_the_results": {"warnings": ["YAlO₃'s bare levels, and so the dipole, are those of its partly filled plane, and may be far from a real surface's. So may the line-up, where the crystals hardly bond.", "In the slab of La₃TaO₇, the elements' potentials have shifted from the bulk's by amounts that differ by 0.36 eV, and their mean places its edges.", "The joined cell has rearranged, moving an atom of O in YAlO₃ by 2.3 Å and an atom of O in La₃TaO₇ by 2.4 Å, and another search could end elsewhere.", "The crystals have begun to react or mix, and the values include that. These atoms have lost at least half of their shortest bonds to their own crystal, and are bonded to the other: 2 O of YAlO₃ (from Al to La).", "Alone, the slab of La₃TaO₇ has rearranged, moving an atom of O by 2.1 Å. Its bare levels are that slab's, and the work is measured against it."]}, "run_times": ["structure search with the learned potential PET-MAD and D3 (250 atoms): 1,619 s on 16 vCPUs (AMD EPYC).", "r²SCAN+rVV10 potentials and edges of a bulk crystal in our DFT code, 2 runs (20 to 22 atoms): 7 to 11 s each on 16 vCPUs (AMD EPYC).", "HSE06 band edges of a bulk crystal in our DFT code (20 atoms): 8 s on 16 vCPUs (AMD EPYC).", "HSE06 band edges of a bulk crystal in our DFT code (22 atoms): 7 s on 60 vCPUs (AMD EPYC).", "r²SCAN+rVV10 relaxation of a slab in our DFT code, 7 runs (110 to 250 atoms): 53 to 871 s each on 16 vCPUs (AMD EPYC).", "r²SCAN+rVV10 single point of a slab in our DFT code, 7 runs (110 to 250 atoms): 50 to 421 s each on 16 vCPUs (AMD EPYC, Intel Xeon)."]}